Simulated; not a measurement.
{"formula": "Y3Pt2Sn3", "space_group": "Cmcm", "property": "plasma frequency and Fermi velocity", "method": {"name": "r²SCAN", "program": "The DFT code and BoltzTraP2 26.3.1", "known_error": "In our tests on 28 metals, its plasma frequencies missed the measured ones by 13% in the median and were mostly too high, most of all in the magnets Fe and FeSn, at 1.7 and 2.6 times the measured."}, "notes": ["BoltzTraP2 interpolated the bands from 707 irreducible k-points. The sums over the Fermi surface are at 300 K, without spin–orbit coupling. The plasma frequency is Drude's, unscreened. All electrons are taken to have one mean free path λ, which isn't calculated. Correlations that make electrons heavier are left out."], "values": {"plasma_frequency_eV": 2.69, "rms_fermi_velocity_1e5_m_per_s": 4.77, "resistivity_times_mean_free_path_1e-16_ohm_m2": 35.2, "lowest_plasma_frequency_eV": 2.09, "highest_plasma_frequency_eV": 3.25, "resistivity_times_mean_free_path_along_best_axis_1e-16_ohm_m2": 26.5, "resistivity_times_mean_free_path_along_worst_axis_1e-16_ohm_m2": 55.5}, "structure": {"cell": {"a": 4.546, "b": 10.857, "c": 15.161}, "sites": [["Y", "4c", 0, 0.1454, 0.25], ["Y", "8f", 0, 0.4188, 0.1112], ["Pt", "8f", 0, 0.302, 0.609], ["Sn", "4c", 0, 0.853, 0.25], ["Sn", "8f", 0, 0.1283, 0.0331]], "relaxed_in": "r²SCAN", "starting_structure": "a guess, made by putting other elements into a known structure and scaling its cell"}, "ground_state": {"method": "r²SCAN", "program": "dft", "energy_above_hull_meV_per_atom": 20, "magnetic_order": "none"}, "notes_on_the_results": {"notes": ["The plasma frequency is 3.25 eV along a, 2.61 along b and 2.09 along c, with a root mean square of 2.69. On their own k-mesh, these sums have 0.28 states per eV and atom at the Fermi level.", "The resistivity times λ is 26.5 × 10⁻¹⁶ Ω m² along a, 34.1 along b and 55.5 along c, with a harmonic mean of 35.2."]}, "run_times": {"this_property": ["r²SCAN single point with band energies, 7 runs (16 atoms, 180 k-points): from 15 s (bands at 50 k-points) to 57 s (bands at 320 k-points) on 16 vCPUs (AMD EPYC), summing to 4.8 min.", "BoltzTraP2, band interpolation and Boltzmann transport, 4 runs (16 atoms, 8 bands): from 2 s (50 irreducible k-points) to 5 s (707 irreducible k-points) on 4 vCPUs (AMD EPYC), summing to 13 s.", "Together these used 78 vCPU-minutes."]}}